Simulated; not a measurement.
{"film": "amorphous In–Ga–Zn oxide (In:Ga:Zn = 3:1:1)", "defect": "one added F", "series": "Added F atoms in amorphous In–Ga–Zn oxide (In:Ga:Zn = 3:1:1), from site to site", "method": "Plane-wave PAW DFT in our DFT code, at the one k-point (¼, ¼, ¼) and at the film's own fixed lattice. r²SCAN found the structures, with the middle of a smooth cutoff at 330 eV in the searches and then at 540 eV. HSE06, DD-PBE0 and HISS are single points at those structures, at 510 eV. DD-PBE0 has 1/ε∞ = 0.26 of exact exchange, by the film's calculated ε∞, and HISS is a double range-separated hybrid. An even number of electrons was relaxed without spin, and then tested for a lower magnetic state in r²SCAN, but not in the hybrids. \"HSE06, relaxed\" is no single point, but has each structure converged again in HSE06. At each charge DFT relaxed starting structures about the site. Where a first round of those gave a form of the wanted sort, with an even number of electrons, a learned potential proposed more. The lowest form of that sort was taken, which needn't be the lowest in the cell. Where hops were searched, it then settled, step by step, into any lower minimum that it reaches with its charge kept, either over less than 0.2 eV or, if that minimum is no hop away, by a way no higher than its lowest hop. The film wasn't annealed about it. Only the ion F⁻ was searched, between the film's atoms or in the place of an O that it pushes out. The first starts lay within about 3.5 Å of the chosen O, and were followed wherever they relaxed to. A hop moves the defect by over 1.5 Å, or changes which anions are bonded to each other. It keeps its charge all the way, and in r²SCAN has a barrier back of at least 0.15 eV. Ways on which the charge leaves for a band weren't aimed at, and don't count. A move of under 2.5 Å counts only if the ion both loses a metal and gains one. Changing places with an O was hardly searched. A hop may only cross the void that it's in, and leaving that can take several times as much, so the lowest doesn't show how mobile it is. A hop's barrier is r²SCAN's highest saddle over the start, with no zero-point energy or correction for images. Where it has several, those within 0.1 eV of that one were tested too, and some lower ones, as where its prefactor is large. Its rate adds the waiting time over any of them that lengthens the wait by a quarter or more in some method. An untested one may still be the slowest. A rate is along that one way, and counts no time in any minimum but the start. A hop's end may fall further. A single hop may be undone, so these aren't the activation energies of diffusion. Climbing-image nudged elastic bands (NEBs) ran towards the likeliest neighbouring minima. A saddle was sought at each hump, and any that converged was relaxed down both sides, until saddles, or NEBs with no hump, joined the two ends, or a few rounds had run. The lowest hops found are given, with each sort of end in turn. Rates are from harmonic transition-state theory with quantum modes and no thermal expansion, times Skodje and Truhlar's tunnelling factor for a parabolic barrier. A prefactor is one saddle's rate divided by exp(−barrier/kT), so it includes the zero-point energy, which the barrier leaves out. Every method's rate has r²SCAN's prefactor, in which any other mode within 15 cm⁻¹ of zero counts as 15. The modes are the whole cell's, at the lower cutoff. Structures and charges are r²SCAN's. A way that was still unjoined after a few rounds of NEBs was dropped, unless those put it under every joined hop, in which case more were run. In, Ga and Zn count as bonded to O, F or N within 2.65, 2.35 and 2.5 Å, and to Cl within 0.35 more. Two anions are bonded within 2.1 Å, or 2.3 with Cl. A metal's count of O leaves out an added O₂. Its bond to O is broken or made if it passes that length by 0.15 Å on both sides.", "film's_making": "The film is modelled by 8 cubic, periodic and stoichiometric cells of 168 atoms, with no surface and no hydrogen of their own. A learned potential cooled each from a melt, at 10 K/ps from 1,900 to 700 K, at no pressure. r²SCAN relaxed the cells to zero pressure, though a cube keeps a shear stress of about 1 GPa, and aged them: it put a vacancy (neutral, and +2) or a proton at each O, or a hydride beside each metal atom, relaxed, undid that and relaxed again, and kept any form that was over 0.04 eV lower with no O–O or metal–metal bond. A wider search can still find lower ones. A sputtered or ALD film isn't made so, and its structure may differ.", "known_errors": "At 14 sites of seven such defects in two compositions, r²SCAN's search was repeated with about twice the starts and paths. Two, of F and Cl in an O's place, found lower starts and hadn't ended. Of the others' 14 lowest barriers, eight stayed within 0.05 eV, and six fell, by 3 to 23%, so a lower hop is often missed. Converged again in cells four times as large, in r²SCAN at the lower cutoff, 13 barriers moved by 0.06 eV (root mean square; 4% of their mean), and one of them by about 20%. Another, which moves 26 atoms, didn't converge there. At the same structures, 94 r²SCAN barriers, none of them O₂'s, differed in VASP by 0.05 eV (root mean square; 4% of their mean), and the oxide ion's by 9%. Against the RPA at the same structures, 131 barriers of F, Cl, N₂ and the oxide ion differed by 8% in r²SCAN, 4% in HSE06, 5% in DD-PBE0 and 14% in HISS (root mean squares, over their mean of 1.3 eV). These defects' prefactors weren't tested, and nor was the harmonic approximation.", "lab_check": "We know of no measured barrier or rate that is surely this defect's, so these values are unchecked.", "cell": {"atoms": "In42 Ga14 Zn14 O98", "side_Å": 12.91, "film's_density_g/cm³": 6.27}, "site": "cell 7, site 113, an O that was chosen at random, apart from its cell's others", "charges": [{"charge": "−1", "start": {"it_is": "a fluoride ion", "its_anions": [{"atom": "F", "its_metals_(and_how_many_O_each_has)": "In at 2.11 Å (4 O), In at 2.24 Å (5 O)", "Bader_charge_e": -0.79}]}, "search": "42 relaxations at neighbouring places, 33 NEBs and 33 saddles, some of which may be the same", "hops": [{"hop": "F moves to another place", "its_move_Å": 2.46, "its_metals": {"kept": "none", "lost": "In2", "gained": "InZn2"}, "saddles_on_the_way": 3, "film's_change": {"furthest_move": "F by 2.46 Å", "move_over_0.5_Å": "1 F, 6 O, 2 In and 1 Zn", "bonds_broken": "7 In–O and 3 Zn–O", "bonds_made": "7 In–O, 1 Ga–O and 1 Zn–O"}, "saddle": {"its_unstable_mode_moves_most": "F", "its_anions": [{"atom": "F", "its_metals_(and_how_many_O_each_has)": "In at 2.18 Å (4 O)", "Bader_charge_e": -0.82}], "atoms_within_3.5_Å_of_the_moving_F_xyz": "F 0.00 0.00 0.00; In 1.56 1.16 0.98; Zn 0.21 -1.88 1.90; O -0.08 2.06 1.72; O 0.90 -2.52 -0.24; In -2.78 -0.20 -0.46; Zn -1.29 0.72 2.42; In -0.48 0.89 -2.68; O -2.06 1.49 -1.42; O 0.48 2.48 -1.50; O 2.89 -0.38 0.74; O -1.93 -2.16 -0.88; In -0.94 2.92 0.02; O -2.68 -0.36 1.55; O 0.62 -0.87 -2.98; Ga 1.38 -2.18 -1.99; O 0.02 -0.53 3.37", "imaginary_wavenumber_cm⁻¹": 103}, "end": {"it_is": "a fluoride ion", "its_anions": [{"atom": "F", "its_metals_(and_how_many_O_each_has)": "Zn at 2.03 Å (4 O), In at 2.22 Å (4 O), Zn at 2.42 Å (4 O)", "Bader_charge_e": -0.8}]}, "end_over_the_start_eV": {"r²SCAN": 0.21, "HSE06": 0.18, "DD-PBE0": 0.18, "HISS": 0.17, "HSE06, relaxed": 0.15}, "barrier_eV": {"r²SCAN": 0.37, "HSE06": 0.4, "DD-PBE0": 0.41, "HISS": 0.48, "HSE06, relaxed": 0.37}, "barrier's_range_across_methods": {"eV": 0.12, "percent_of_their_mean": 29}, "zero-point_change_eV": -0.04, "other_saddles_that_slow_it": [{"over_r²SCAN's_highest_eV": {"r²SCAN": -0.06, "HSE06": 0.0, "DD-PBE0": -0.01, "HISS": -0.01}, "imaginary_wavenumber_cm⁻¹": 67, "zero-point_change_eV": -0.03, "prefactor_THz": {"100 °C": 28.0, "250 °C": 26.0, "400 °C": 25.0}}], "rates": {"100 °C": {"prefactor_THz": 200.0, "log10_of_the_rate_per_second": {"r²SCAN": 9.0, "HSE06": 8.1, "DD-PBE0": 8.0, "HISS": 6.9, "HSE06, relaxed": 8.5}, "range_in_decades": 2.1}, "250 °C": {"prefactor_THz": 180.0, "log10_of_the_rate_per_second": {"r²SCAN": 10.2, "HSE06": 9.6, "DD-PBE0": 9.5, "HISS": 8.7, "HSE06, relaxed": 9.9}, "range_in_decades": 1.5}, "400 °C": {"prefactor_THz": 180.0, "log10_of_the_rate_per_second": {"r²SCAN": 10.9, "HSE06": 10.4, "DD-PBE0": 10.4, "HISS": 9.8, "HSE06, relaxed": 10.6}, "range_in_decades": 1.2}}, "notes": ["Its rates count the other saddle given too, while the barrier and the prefactor beside them are those of r²SCAN's highest alone. A height over it is from single points at both saddles, as the search left them, with spin tested only at a narrow gap. Relaxed HSE06 takes HSE06's."]}, {"hop": "F moves to another place", "its_move_Å": 3.32, "its_metals": {"kept": "none", "lost": "In2", "gained": "InGa"}, "saddles_on_the_way": 1, "film's_change": {"furthest_move": "F by 3.32 Å", "move_over_0.5_Å": "1 F, 3 O and 1 Ga", "bonds_broken": "1 In–O and 2 Ga–O", "bonds_made": "2 Ga–O"}, "saddle": {"its_unstable_mode_moves_most": "F", "its_anions": [{"atom": "F", "its_metals_(and_how_many_O_each_has)": "Ga at 1.99 Å (4 O), In at 2.16 Å (5 O)", "Bader_charge_e": -0.81}], "atoms_within_3.5_Å_of_the_moving_F_xyz": "F 0.00 0.00 0.00; Ga 0.00 -1.49 -1.32; In 0.86 1.71 0.99; O -1.82 -1.65 -0.49; O -0.55 -0.32 -2.57; O 2.15 0.17 1.61; O 2.03 -1.29 -1.36; Ga 2.87 -0.30 0.00; In -1.42 1.52 -2.04; O 2.40 1.64 -0.71; O -0.33 2.94 -0.68; O -0.87 2.12 2.01", "imaginary_wavenumber_cm⁻¹": 67}, "end": {"it_is": "a fluoride ion", "its_anions": [{"atom": "F", "its_metals_(and_how_many_O_each_has)": "Ga at 1.86 Å (3 O), In at 2.26 Å (5 O)", "Bader_charge_e": -0.8}]}, "end_over_the_start_eV": {"r²SCAN": 0.37, "HSE06": 0.38, "DD-PBE0": 0.38, "HISS": 0.42, "HSE06, relaxed": 0.34}, "barrier_eV": {"r²SCAN": 1.2, "HSE06": 1.25, "DD-PBE0": 1.27, "HISS": 1.41, "HSE06, relaxed": 1.23}, "barrier's_range_across_methods": {"eV": 0.21, "percent_of_their_mean": 16}, "zero-point_change_eV": -0.05, "rates": {"100 °C": {"prefactor_THz": 110.0, "log10_of_the_rate_per_second": {"r²SCAN": -2.2, "HSE06": -2.9, "DD-PBE0": -3.1, "HISS": -5.0, "HSE06, relaxed": -2.6}, "range_in_decades": 2.8}, "250 °C": {"prefactor_THz": 95.0, "log10_of_the_rate_per_second": {"r²SCAN": 2.4, "HSE06": 1.9, "DD-PBE0": 1.8, "HISS": 0.4, "HSE06, relaxed": 2.1}, "range_in_decades": 2.0}, "400 °C": {"prefactor_THz": 89.0, "log10_of_the_rate_per_second": {"r²SCAN": 5.0, "HSE06": 4.6, "DD-PBE0": 4.5, "HISS": 3.4, "HSE06, relaxed": 4.7}, "range_in_decades": 1.6}}}], "barriers_of_the_other_hops_that_were_found,_in_r²SCAN_at_the_lower_cutoff_eV": [1.26, 1.38, 1.57, 1.59, 1.73, 1.94, 2.52, 2.72], "notes": ["While its hops were searched, it settled 0.11 eV under the first search's lowest form, in r²SCAN, and they start from there.", "r²SCAN's search also met a minimum 0.12 eV under the start, with the defect 3.2 Å away and 7 of the atoms moved by over 0.5 Å."]}], "note_on_the_runs": "A run of rough relaxations has up to four, with the time of all and the steps of the longest.", "run_times": ["rough r²SCAN relaxations of a search, in our DFT code, 12 runs (169 atoms): 201 to 1,984 s each on 4 vCPUs (AMD EPYC, Intel Xeon).", "rough r²SCAN bands, with their saddles and descents, in our DFT code, 33 runs (169 atoms): 607 to 5,392 s each on 4 vCPUs (AMD EPYC, Intel Xeon).", "r²SCAN saddle search and single point, in our DFT code, 2 runs (169 atoms): 254 to 312 s each on 8 vCPUs (AMD EPYC, Intel Xeon).", "single points in HSE06, DD-PBE0, HISS, with the search for lower states, in our DFT code, 4 runs (169 atoms): 40 to 62 s each on one H100.", "HSE06 saddle search and single point, in our DFT code, 2 runs (169 atoms): 33 to 43 s each on one H100.", "r²SCAN relaxation and single point, in our DFT code, 2 runs (169 atoms): 556 to 557 s each on 8 vCPUs (Intel Xeon).", "HSE06 relaxation and single point, in our DFT code, 2 runs (169 atoms): 23 to 33 s each on one H100.", "the whole cell's rough r²SCAN force constants, by finite differences, in our DFT code, 5 runs (169 atoms): 203 to 236 s each on one H100.", "single points in r²SCAN, HSE06, DD-PBE0, HISS, with the search for lower states, in our DFT code, 3 runs (169 atoms): 46 to 51 s each on one H100."]}